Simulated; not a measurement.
{"material": "Fd-3m Ca₂Ta₂O₇(110) on Pm-3m BaSnO₃(110)", "family": "junctions of semiconductors and insulators", "design": {"substrate": "BaSnO3", "film": "Ca2Ta2O7", "fit": 1}, "method": "One abrupt interface between two stoichiometric slabs in vacuum, at 0 K, with the film strained to the substrate. Indices are on the axes of each space group's standard setting. Each crystal was relaxed beforehand in r²SCAN+rVV10 in VASP. The learned potential PET-MAD ranked its faces and endings, and with D3 chose the arrangement, and but for magnetic metals and some other magnets set the film's thinning and inner displacements and each slab's far face, which DFT holds as they are. r²SCAN+rVV10 in our DFT code (PAW, 480 eV, dipole correction) relaxed up to 6 Å on each side of the interface, and the same atoms of each slab alone, for up to three pairs of endings. The values are those of the pair with the highest work of separation less the cost of its two cuts, which is the potential's less what the bare slabs gain in DFT. Band edges are those of the unstrained bulk crystals in HSE06, plus any spin–orbit shift from r²SCAN in VASP, lined up by the atoms' potentials in each slab's middle, and followed to the interface along any field there.", "check_against_measurements": {"summary": "The valence offsets were compared with published measurements on 103 pairs, whatever face was measured, and the conduction offsets on 40, many of them derived from measured gaps. They were 0.91 and 0.93 eV off (root mean square). Half of the valence offsets were within 0.38 eV, but 19 missed by over 1 eV, and the worst by 3.9 eV. Sorted afterwards, those with a face that is said to be made neutral by a partly filled plane, or with a warning of a field, did no better than predicting no change, and those with a gap of over 6 eV were about 1.2 eV off. The work and the dipole are unchecked. About a fifth of the library was added after this comparison: most of its magnets, ordered alloys and semimetals, every crystal of over 24 atoms, and those with Pr, Nd or a noble gas.", "properties": {"valence offset": {"bar": "missed, with a mean error in a change of 0.92 eV, against a bar of 0.35 and 1.76 for predicting no change", "least_change_taken_as_resolved": "0.95 eV"}, "conduction offset": {"bar": "missed, with a mean error in a change of 0.70 eV, against a bar of 0.35 and 1.42 for predicting no change", "least_change_taken_as_resolved": "0.95 eV"}}}, "known_limit": "Our DFT code often warns that a k-mesh, which is shifted off Γ, lacks the crystal's symmetry. For 107 bulk crystals with that warning, the HSE06 gaps were within 0.1 eV of VASP's. Its effect on the slabs is untested.", "warnings": ["Nothing tests how far the two crystals would react in time, or whether this interface could be grown. Other faces, endings or oxygen contents can give very different values."], "caution": "Some of these results are doubtful; see the notes after them.", "substrate": {"formula": "BaSnO3", "space_group": "Pm-3m", "lattice_lengths_A": [4.123, 4.123, 4.123], "face": "(110)", "cells_in_the_ending": 1, "outer_planes_before_relaxing": "O, BaSnO at 1.5 Å, O₂ at 2.9 Å (the cut goes through a plane of O₂, and leaves it partly filled, with O)", "on_the_relaxed_bare_face": "each element's outermost atom lies at a depth of 0.0 Å for O, 1.0 Å for Ba and 1.2 Å for Sn", "hse06_gap_eV": 2.58, "r2scan_rvv10_gap_without_spin_orbit_coupling_eV": 1.63, "spin_orbit_coupling_included": true, "bare_ionisation_energy_eV": 7.59, "bare_electron_affinity_eV": 5.0}, "film": {"formula": "Ca2Ta2O7", "space_group": "Fd-3m", "lattice_lengths_A": [10.412, 10.412, 10.412], "face": "(110)", "cells_in_the_ending": 1, "outer_planes_before_relaxing": "O₂, CaTa at 0.4 Å, O₂ at 0.8 Å, Ca₂Ta₂O₆ at 2.3 Å (the cut goes through a plane of O₄, and leaves it partly filled, with O₂)", "on_the_relaxed_bare_face": "each element's outermost atom lies at a depth of 0.0 Å for O, 0.4 Å for Ca and 0.5 Å for Ta", "note": "The lattice lengths are the unstrained crystal's, and the bare levels the strained film's.", "hse06_gap_eV": 3.71, "r2scan_rvv10_gap_without_spin_orbit_coupling_eV": 2.78, "spin_orbit_coupling_included": true, "bare_ionisation_energy_eV": 6.06, "bare_electron_affinity_eV": 2.35}, "fit": "1 cell of Ca₂Ta₂O₇(110) on 3 of BaSnO₃(110), with [1-10] along [1-11], in 72.1 Å² and 215 atoms; the film is strained by −3.0% and −3.0% in the plane and +1.9% along its normal", "values": {"valence_offset_eV": 1.54, "conduction_offset_eV": 2.67, "work_of_separation_J_per_m2": 1.12, "shortest_distance_across_A": 1.99, "interface_dipole_eV": 0.02, "alignment": "staggered (type II), with the lower conduction edge in BaSnO₃ and the higher valence edge in Ca₂Ta₂O₇"}, "standard_errors": {}, "definitions": {"valence_offset_eV": "The film's valence edge less the substrate's.", "conduction_offset_eV": "The film's conduction edge less the substrate's.", "work_of_separation_J_per_m2": "The energy to part the interface into two relaxed slabs, with the film still strained.", "shortest_distance_across_A": "The shortest distance between an atom of the substrate and one of the film.", "interface_dipole_eV": "How far joining raises the film's levels against the substrate's, from where a common vacuum level puts them."}, "search": ["the learned potential PET-MAD, with D3's dispersion, relaxed 32 placings, and has a work of separation of 1.20 J/m² for this one", "BaSnO₃ ends, before relaxing and in one cell of its face, in O, BaSnO at 1.5 Å, O₂ at 2.9 Å (the cut goes through a plane of O₂, and leaves it partly filled, with O)", "Ca₂Ta₂O₇ ends, before relaxing and in one cell of its face, in O₂, CaTa at 0.4 Å, O₂ at 0.8 Å, Ca₂Ta₂O₆ at 2.3 Å (the cut goes through a plane of O₄, and leaves it partly filled, with O₂)"], "other_endings": [], "bonding": "shortest distance across 1.99 Å (Ta–O, the film's atom first); contacts within 1.17 times their covalent radii and 0.7 Å of both atoms' shortest: Ta–O 1.4 per nm² at 1.99 Å, O–Sn 1.4 per nm² at 2.08 Å, Ca–O 2.8 per nm² at 2.44–2.46 Å, O–Ba 2.8 per nm² at 2.62–2.96 Å", "structure": {"cell_A": [[4.123, 5.831, 0.0], [-8.247, 5.831, 0.0], [0.0, 0.0, 53.76]], "symbols": "O Ba Sn O O O Ba Sn O O O Ba Sn O O O Ba Sn O O O Ba Sn O O O Ba Sn O O O Ba Sn O O O Ba Sn O O O Ba Sn O O O Ba Sn O O O Ba Sn O O O Ba Sn O O O Ba Sn O O O Ba Sn O O O Ba Sn O O O Ba Sn O O O Ba Sn O O O Ba Sn O O O Ba Sn O O O Ba Sn O O O Ba Sn O O O O Ca Ta O O Ca Ca Ta Ta O O O O O O O O O O Ca Ca Ta Ta O O O O Ca Ca Ta Ta O O O O O O O O O O Ca Ca Ta Ta O O O O Ca Ca Ta Ta O O O O O O O O O O Ca Ca Ta Ta O O O O Ca Ca Ta Ta O O O O O O O O O O Ca Ca Ta Ta O O O O Ca Ca Ta Ta O O O O O O O O Ca Ta O O", "substrate_atoms": 105, "positions_from_the_learned_potential_A": [[-6.18, 4.47, 6.62], [-4.12, 5.68, 7.63], [-2.06, 8.81, 7.87], [-4.12, 8.45, 7.77], [-2.06, 7.14, 9.07], [-2.07, 10.06, 9.44], [-4.13, 8.72, 10.75], [-2.06, 5.83, 10.7], [-4.12, 5.85, 10.7], [-2.06, 10.2, 12.17], [-2.06, 7.29, 12.17], [-4.12, 5.83, 13.63], [-2.06, 8.75, 13.63], [-4.12, 8.75, 13.63], [-2.06, 7.29, 15.09], [-2.06, 10.2, 15.09], [-4.12, 8.75, 16.54], [-2.06, 5.83, 16.54], [-4.12, 5.83, 16.54], [-2.06, 10.2, 18.0], [-2.06, 7.29, 18.0], [-4.12, 5.83, 19.46], [-2.06, 8.75, 19.46], [-4.12, 8.75, 19.46], [-2.06, 7.29, 20.92], [-2.06, 10.2, 20.92], [-4.13, 8.75, 22.34], [-2.04, 5.84, 22.36], [-4.13, 5.87, 22.42], [-2.01, 10.08, 23.79], [-1.97, 7.21, 23.95], [-4.24, 5.75, 25.23], [-2.18, 8.66, 25.34], [-4.21, 8.55, 25.18], [-2.0, 10.11, 26.63], [2.06, 4.47, 6.62], [-4.12, 11.52, 7.63], [2.06, 2.97, 7.87], [0.0, 2.62, 7.77], [-6.18, 7.14, 9.07], [2.06, 4.23, 9.44], [-0.0, 2.89, 10.75], [-6.19, 5.83, 10.7], [-0.0, 0.02, 10.7], [2.06, 4.37, 12.17], [-6.18, 7.29, 12.17], [0.0, 0.0, 13.63], [-6.18, 8.75, 13.63], [-0.0, 2.92, 13.63], [-6.18, 7.29, 15.09], [2.06, 4.37, 15.09], [-0.0, 2.92, 16.54], [-6.18, 5.83, 16.54], [0.0, 0.0, 16.54], [2.06, 4.37, 18.0], [-6.18, 7.29, 18.0], [0.0, 0.0, 19.46], [2.06, 2.92, 19.46], [-0.0, 2.92, 19.46], [-6.18, 7.29, 20.92], [2.06, 4.37, 20.92], [0.0, 2.87, 22.28], [-6.21, 5.81, 22.4], [-4.12, 11.61, 22.37], [1.92, 4.25, 23.66], [-6.31, 7.16, 24.05], [-4.04, 11.49, 25.74], [2.01, 3.02, 25.24], [-0.02, 2.59, 25.6], [2.07, 4.51, 26.5], [-2.06, 4.47, 6.62], [0.0, 5.68, 7.63], [-2.06, 2.97, 7.87], [0.0, 8.45, 7.77], [2.06, 7.14, 9.07], [-2.07, 4.23, 9.44], [-0.0, 8.72, 10.75], [2.06, 5.83, 10.7], [-0.0, 5.85, 10.7], [-2.06, 4.37, 12.17], [2.06, 7.29, 12.17], [-0.0, 5.83, 13.63], [-2.06, 2.92, 13.63], [0.0, 8.75, 13.63], [-2.06, 1.46, 15.09], [-2.06, 4.37, 15.09], [-0.0, 8.75, 16.54], [2.06, 5.83, 16.54], [-0.0, 5.83, 16.54], [-2.06, 4.37, 18.0], [-2.06, 1.46, 18.0], [-0.0, 5.83, 19.46], [-2.06, 2.92, 19.46], [-0.0, 8.75, 19.46], [-2.06, 1.46, 20.92], [-2.06, 4.37, 20.92], [-0.01, 8.73, 22.32], [2.07, 5.83, 22.37], [0.01, 5.89, 22.38], [-2.03, 4.26, 23.65], [2.14, 7.2, 23.95], [0.16, 5.89, 25.33], [-1.93, 3.01, 25.19], [0.26, 8.55, 25.64], [-1.91, 4.71, 26.34], [-3.89, 5.2, 47.14], [-2.17, 7.63, 47.14], [-0.03, 8.67, 46.72], [-2.25, 5.86, 46.62], [-0.16, 6.06, 46.39], [-1.73, 3.83, 46.39], [-3.11, 8.72, 45.02], [-5.23, 5.72, 45.01], [0.98, 5.68, 44.92], [-0.99, 2.88, 44.91], [-0.85, 9.25, 44.87], [-5.0, 7.8, 44.7], [0.71, 3.78, 45.12], [2.11, 7.15, 45.46], [-2.63, 6.13, 44.81], [-3.43, 11.07, 44.86], [-0.16, 6.19, 43.53], [2.3, 5.24, 43.51], [-0.14, 1.78, 43.51], [-1.86, 3.78, 43.53], [-6.11, 8.59, 43.02], [-0.08, 8.7, 42.89], [-2.07, 5.73, 42.95], [-4.06, 11.51, 43.18], [-3.84, 5.24, 42.56], [-6.36, 6.09, 42.56], [-3.84, 9.66, 42.55], [-2.2, 7.57, 42.56], [-1.01, 2.8, 41.14], [1.06, 5.71, 41.14], [-5.13, 5.71, 41.14], [-3.07, 8.63, 41.13], [1.08, 3.51, 41.14], [1.03, 7.92, 41.14], [-1.43, 9.66, 41.13], [-4.71, 7.6, 41.14], [3.59, 6.11, 41.14], [-1.48, 5.31, 41.14], [-6.37, 6.13, 39.68], [-3.89, 5.3, 39.68], [-2.27, 7.59, 39.68], [-3.87, 9.66, 39.68], [0.02, 8.63, 39.26], [-6.16, 8.63, 39.26], [-4.1, 11.54, 39.26], [-2.04, 5.71, 39.26], [2.3, 5.29, 38.84], [-0.19, 6.13, 38.84], [-1.81, 3.83, 38.84], [-0.2, 1.76, 38.84], [-3.07, 8.63, 37.38], [-5.13, 5.71, 37.38], [1.05, 5.71, 37.38], [-1.01, 2.8, 37.38], [-0.98, 9.34, 37.38], [-5.16, 7.92, 37.38], [0.63, 3.83, 37.38], [1.48, 7.6, 37.39], [-2.6, 6.11, 37.38], [-3.54, 11.14, 37.38], [-0.19, 6.13, 35.93], [2.3, 5.3, 35.93], [-0.21, 1.76, 35.93], [-1.81, 3.83, 35.93], [-6.16, 8.63, 35.51], [0.02, 8.63, 35.51], [-2.04, 5.71, 35.51], [-4.1, 11.54, 35.51], [-3.89, 5.29, 35.08], [-6.37, 6.13, 35.09], [-3.87, 9.66, 35.09], [-2.27, 7.59, 35.09], [-0.97, 2.71, 33.65], [1.14, 5.69, 33.64], [-5.18, 5.73, 33.63], [-3.09, 8.66, 33.65], [1.08, 3.5, 33.68], [1.03, 7.9, 33.66], [-1.4, 9.64, 33.65], [-4.69, 7.59, 33.64], [3.58, 6.08, 33.67], [-1.43, 5.32, 33.61], [-6.41, 6.08, 32.23], [-3.86, 5.3, 32.18], [-2.22, 7.58, 32.22], [-3.84, 9.68, 32.21], [-0.06, 8.7, 31.91], [-6.17, 8.6, 31.79], [-4.12, 11.52, 31.56], [-2.07, 5.75, 31.77], [2.26, 5.16, 31.31], [-0.1, 6.22, 31.22], [-1.87, 3.74, 31.35], [-0.19, 1.79, 31.4], [-3.12, 8.71, 30.02], [-5.21, 5.72, 29.91], [0.98, 5.66, 29.82], [-1.04, 2.83, 29.93], [-0.94, 9.25, 29.96], [-5.04, 7.82, 30.15], [0.6, 3.75, 29.64], [2.29, 6.99, 29.32], [-2.45, 6.17, 29.92], [-3.47, 11.1, 29.91], [-0.16, 6.09, 28.39], [-2.06, 3.74, 28.66], [-4.42, 3.13, 27.92], [-2.22, 5.69, 27.98], [-4.05, 5.55, 27.88], [-2.05, 7.33, 26.98]], "relaxed_positions_A": [[-6.18, 4.47, 6.62], [-4.12, 5.68, 7.63], [-2.06, 8.81, 7.87], [-4.12, 8.45, 7.77], [-2.06, 7.14, 9.07], [-2.07, 10.06, 9.44], [-4.13, 8.72, 10.75], [-2.06, 5.83, 10.7], [-4.12, 5.85, 10.7], [-2.06, 10.2, 12.17], [-2.06, 7.29, 12.17], [-4.12, 5.83, 13.63], [-2.06, 8.75, 13.63], [-4.12, 8.75, 13.63], [-2.06, 7.29, 15.09], [-2.06, 10.2, 15.09], [-4.12, 8.75, 16.54], [-2.06, 5.83, 16.54], [-4.12, 5.83, 16.54], [-2.06, 10.2, 18.0], [-2.06, 7.29, 18.0], [-4.12, 5.83, 19.46], [-2.06, 8.75, 19.46], [-4.12, 8.75, 19.46], [-2.06, 7.29, 20.92], [-2.06, 10.2, 20.92], [-4.12, 8.75, 22.35], [-2.04, 5.84, 22.37], [-4.13, 5.87, 22.4], [-2.02, 10.09, 23.77], [-1.96, 7.22, 23.93], [-4.24, 5.75, 25.26], [-2.17, 8.65, 25.34], [-4.2, 8.55, 25.14], [-2.01, 10.13, 26.6], [2.06, 4.47, 6.62], [-4.12, 11.52, 7.63], [2.06, 2.97, 7.87], [0.0, 2.62, 7.77], [-6.18, 7.14, 9.07], [2.06, 4.23, 9.44], [-0.0, 2.89, 10.75], [-6.19, 5.83, 10.7], [-0.0, 0.02, 10.7], [2.06, 4.37, 12.17], [-6.18, 7.29, 12.17], [0.0, 0.0, 13.63], [-6.18, 8.75, 13.63], [0.0, 2.92, 13.63], [-6.18, 7.29, 15.09], [2.06, 4.37, 15.09], [0.0, 2.92, 16.54], [-6.18, 5.83, 16.54], [0.0, 0.0, 16.54], [2.06, 4.37, 18.0], [-6.18, 7.29, 18.0], [0.0, 0.0, 19.46], [2.06, 2.92, 19.46], [0.0, 2.92, 19.46], [-6.18, 7.29, 20.92], [2.06, 4.37, 20.92], [0.01, 2.88, 22.3], [-6.21, 5.81, 22.41], [-4.13, 11.62, 22.33], [1.94, 4.27, 23.67], [-6.3, 7.18, 24.02], [-4.04, 11.5, 25.77], [2.02, 3.02, 25.23], [-0.01, 2.62, 25.53], [2.1, 4.48, 26.52], [-2.06, 4.47, 6.62], [0.0, 5.68, 7.63], [-2.06, 2.97, 7.87], [0.0, 8.45, 7.77], [2.06, 7.14, 9.07], [-2.07, 4.23, 9.44], [-0.0, 8.72, 10.75], [2.06, 5.83, 10.7], [-0.0, 5.85, 10.7], [-2.06, 4.37, 12.17], [2.06, 7.29, 12.17], [0.0, 5.83, 13.63], [-2.06, 2.92, 13.63], [0.0, 8.75, 13.63], [-2.06, 1.46, 15.09], [-2.06, 4.37, 15.09], [0.0, 8.75, 16.54], [2.06, 5.83, 16.54], [0.0, 5.83, 16.54], [-2.06, 4.37, 18.0], [-2.06, 1.46, 18.0], [0.0, 5.83, 19.46], [-2.06, 2.92, 19.46], [0.0, 8.75, 19.46], [-2.06, 1.46, 20.92], [-2.06, 4.37, 20.92], [-0.01, 8.73, 22.35], [2.07, 5.83, 22.38], [0.01, 5.88, 22.34], [-2.04, 4.25, 23.63], [2.12, 7.21, 23.94], [0.17, 5.89, 25.41], [-1.95, 3.03, 25.19], [0.24, 8.57, 25.59], [-1.92, 4.71, 26.3], [-3.9, 5.2, 47.13], [-2.18, 7.63, 47.14], [-0.04, 8.67, 46.72], [-2.26, 5.87, 46.62], [-0.17, 6.06, 46.39], [-1.74, 3.84, 46.39], [-3.12, 8.73, 45.01], [-5.24, 5.73, 45.0], [0.97, 5.69, 44.91], [-1.0, 2.89, 44.91], [-0.86, 9.25, 44.86], [-5.01, 7.81, 44.7], [0.7, 3.78, 45.12], [2.1, 7.16, 45.46], [-2.64, 6.14, 44.81], [-3.44, 11.07, 44.85], [-0.17, 6.19, 43.52], [2.29, 5.25, 43.5], [-0.15, 1.79, 43.51], [-1.87, 3.79, 43.52], [-6.12, 8.6, 43.02], [-0.09, 8.7, 42.88], [-2.08, 5.74, 42.94], [-4.07, 11.52, 43.18], [-3.85, 5.25, 42.56], [-6.37, 6.1, 42.55], [-3.85, 9.67, 42.55], [-2.21, 7.57, 42.56], [-1.02, 2.8, 41.13], [1.05, 5.72, 41.13], [-5.14, 5.72, 41.13], [-3.08, 8.64, 41.13], [1.07, 3.52, 41.13], [1.02, 7.92, 41.13], [-1.44, 9.67, 41.13], [-4.72, 7.61, 41.13], [3.58, 6.12, 41.13], [-1.49, 5.32, 41.13], [-6.39, 6.14, 39.67], [-3.9, 5.31, 39.68], [-2.28, 7.6, 39.67], [-3.88, 9.67, 39.67], [0.01, 8.64, 39.26], [-6.17, 8.63, 39.25], [-4.11, 11.55, 39.25], [-2.05, 5.72, 39.25], [2.29, 5.3, 38.83], [-0.2, 6.14, 38.84], [-1.82, 3.84, 38.83], [-0.22, 1.77, 38.83], [-3.08, 8.63, 37.38], [-5.14, 5.72, 37.38], [1.04, 5.72, 37.38], [-1.02, 2.8, 37.38], [-0.99, 9.35, 37.38], [-5.17, 7.92, 37.38], [0.62, 3.83, 37.38], [1.47, 7.61, 37.38], [-2.61, 6.12, 37.38], [-3.55, 11.15, 37.38], [-0.2, 6.14, 35.92], [2.29, 5.31, 35.92], [-0.22, 1.77, 35.92], [-1.82, 3.84, 35.92], [-6.17, 8.64, 35.5], [0.01, 8.63, 35.5], [-2.05, 5.72, 35.5], [-4.11, 11.55, 35.5], [-3.9, 5.3, 35.08], [-6.38, 6.14, 35.09], [-3.88, 9.67, 35.08], [-2.28, 7.6, 35.08], [-0.98, 2.71, 33.67], [1.14, 5.69, 33.67], [-5.19, 5.74, 33.63], [-3.1, 8.67, 33.65], [1.07, 3.5, 33.66], [1.02, 7.91, 33.64], [-1.42, 9.66, 33.62], [-4.7, 7.6, 33.62], [3.57, 6.08, 33.66], [-1.44, 5.33, 33.59], [-6.43, 6.11, 32.23], [-3.87, 5.32, 32.17], [-2.24, 7.58, 32.2], [-3.87, 9.68, 32.2], [-0.07, 8.7, 31.89], [-6.18, 8.6, 31.78], [-4.13, 11.52, 31.57], [-2.06, 5.75, 31.77], [2.25, 5.17, 31.28], [-0.12, 6.22, 31.17], [-1.9, 3.76, 31.3], [-0.23, 1.81, 31.39], [-3.16, 8.72, 30.03], [-5.22, 5.75, 29.92], [0.99, 5.65, 29.8], [-1.05, 2.83, 29.92], [-0.97, 9.26, 29.94], [-5.09, 7.86, 30.08], [0.58, 3.75, 29.62], [2.25, 7.02, 29.28], [-2.48, 6.19, 29.9], [-3.47, 11.12, 29.91], [-0.17, 6.08, 28.35], [-2.07, 3.76, 28.62], [-4.43, 3.13, 27.94], [-2.23, 5.69, 28.01], [-4.06, 5.54, 27.86], [-2.05, 7.31, 26.93]], "largest_force_eV_per_A": 0.019}, "notes_on_the_results": {"warnings": ["BaSnO₃'s bare levels, and so the dipole, are those of its partly filled plane, and may be far from a real surface's. So may the line-up, where the crystals hardly bond.", "In the slab of Ca₂Ta₂O₇, the elements' potentials have shifted from the bulk's by amounts that differ by 0.34 eV, and their mean places its edges.", "Ca₂Ta₂O₇'s bare levels, and so the dipole, are those of its partly filled plane, and may be far from a real surface's. So may the line-up, where the crystals hardly bond."]}, "run_times": ["structure search with the learned potential PET-MAD and D3 (215 atoms): 563 s on 16 vCPUs (Intel Xeon).", "r²SCAN+rVV10 potentials and edges of a bulk crystal in our DFT code, 2 runs (5 to 22 atoms): 8 s each on 16 vCPUs (AMD EPYC).", "HSE06 band edges of a bulk crystal in our DFT code (5 atoms): 6 s on 16 vCPUs (AMD EPYC).", "HSE06 band edges of a bulk crystal in our DFT code (22 atoms): 15 s on 60 vCPUs (Intel Xeon).", "r²SCAN+rVV10 relaxation of a slab in our DFT code, 3 runs (105 to 215 atoms): 102 to 840 s each on 16 vCPUs (Intel Xeon).", "r²SCAN+rVV10 single point of a slab in our DFT code, 3 runs (105 to 215 atoms): 50 to 294 s each on 16 vCPUs (AMD EPYC, Intel Xeon)."]}